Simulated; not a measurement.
{"series": "The Σ75 (7-51)[11-2] symmetric tilt boundary in diamond crystals", "what_changes": "the crystal", "about": "These values are gathered from the members' own records, and the series may have further members that aren't given here. A pair of members is compared in the methods that have both. The methods disagree on it if two put it in opposite orders, each by more than any stated margin, and it's otherwise too close to tell if one is within that margin. Signs are counted likewise. A percentage is null where the mean size is within the margin. Agreement between methods doesn't show that they're right.", "quantities": [{"quantity": "the boundary's energy, in J/m²", "methods_and_checks": [{"for": ["C"], "about": "DFT at 0 K in the DFT code, on the lowest form that a search with potentials found, but for any that was set aside. r²SCAN relaxed it, and HSE06 and PBEsol are single points, scaled to their own bulk volumes. The parted faces keep the boundary's repeat, or a small multiple of it, with no larger reconstruction, and may keep part of the boundary. A larger repeat or a further search may find a weaker cut. Our energies of semiconductors' boundaries have no lab check, as we found no usable measurement in Si or Ge."}, {"for": ["Ge", "Si"], "about": "DFT at 0 K in the DFT code, on the lowest form that a search with potentials found, but for any that was set aside. r²SCAN relaxed it, and HSE06 and PBEsol are single points, scaled to their own bulk volumes. The parted faces keep the boundary's repeat, with no larger reconstruction, and may keep part of the boundary. A larger repeat or a further search may find a weaker cut. Our energies of semiconductors' boundaries have no lab check, as we found no usable measurement in Si or Ge."}], "members": [{"member": "C", "r²SCAN": 3.074, "HSE06": 3.112, "PBEsol": 2.937}, {"member": "Ge", "r²SCAN": 0.421, "HSE06": 0.42, "PBEsol": 0.357}, {"member": "Si", "note": "On average its cut runs about 2 Å to one side of the boundary's plane, so one face may keep most or all of the boundary.", "r²SCAN": 0.507, "HSE06": 0.498, "PBEsol": 0.43}], "agreement": {"margin": 0.02, "all methods": {"on_each_member's_sign": {"agree": 3, "disagree": 0}, "on_each_pair's_order": {"agree": 3, "disagree": 0}}, "HSE06 against r²SCAN": {"on_each_member's_sign": {"agree": 3, "disagree": 0}, "on_each_pair's_order": {"agree": 3, "disagree": 0}, "mean_difference": 0.00933, "mean_absolute_difference_as_percent_of_the_mean_size": 1.2, "mean_absolute_difference_in_changes_between_members_as_percent_of_their_mean_size": 1.8}, "PBEsol against r²SCAN": {"on_each_member's_sign": {"agree": 3, "disagree": 0}, "on_each_pair's_order": {"agree": 3, "disagree": 0}, "mean_difference": -0.0927, "mean_absolute_difference_as_percent_of_the_mean_size": 6.9, "mean_absolute_difference_in_changes_between_members_as_percent_of_their_mean_size": 2.8}}}, {"quantity": "the work of separation, in J/m²", "methods_and_checks": [{"for": ["C"], "about": "DFT at 0 K in the DFT code, on the lowest form that a search with potentials found, but for any that was set aside. r²SCAN relaxed it, and HSE06 and PBEsol are single points, scaled to their own bulk volumes. The parted faces keep the boundary's repeat, or a small multiple of it, with no larger reconstruction, and may keep part of the boundary. A larger repeat or a further search may find a weaker cut. Our energies of semiconductors' boundaries have no lab check, as we found no usable measurement in Si or Ge."}, {"for": ["Ge", "Si"], "about": "DFT at 0 K in the DFT code, on the lowest form that a search with potentials found, but for any that was set aside. r²SCAN relaxed it, and HSE06 and PBEsol are single points, scaled to their own bulk volumes. The parted faces keep the boundary's repeat, with no larger reconstruction, and may keep part of the boundary. A larger repeat or a further search may find a weaker cut. Our energies of semiconductors' boundaries have no lab check, as we found no usable measurement in Si or Ge."}], "members": [{"member": "C", "r²SCAN": 8.16, "HSE06": 8.89, "PBEsol": 8.75}, {"member": "Ge", "r²SCAN": 2.01, "HSE06": 2.0, "PBEsol": 1.88}, {"member": "Si", "note": "On average its cut runs about 2 Å to one side of the boundary's plane, so one face may keep most or all of the boundary.", "r²SCAN": 2.96, "HSE06": 2.99, "PBEsol": 2.8}], "agreement": {"margin": 0.04, "all methods": {"on_each_member's_sign": {"agree": 3, "disagree": 0}, "on_each_pair's_order": {"agree": 3, "disagree": 0}}, "HSE06 against r²SCAN": {"on_each_member's_sign": {"agree": 3, "disagree": 0}, "on_each_pair's_order": {"agree": 3, "disagree": 0}, "mean_difference": 0.25, "mean_absolute_difference_as_percent_of_the_mean_size": 5.9, "mean_absolute_difference_in_changes_between_members_as_percent_of_their_mean_size": 12.0}, "PBEsol against r²SCAN": {"on_each_member's_sign": {"agree": 3, "disagree": 0}, "on_each_pair's_order": {"agree": 3, "disagree": 0}, "mean_difference": 0.1, "mean_absolute_difference_as_percent_of_the_mean_size": 6.7, "mean_absolute_difference_in_changes_between_members_as_percent_of_their_mean_size": 12.2}}}, {"quantity": "the excess volume, in Å³/Å²", "methods_and_checks": [{"for": ["C"], "about": "DFT at 0 K in the DFT code, on the lowest form that a search with potentials found, but for any that was set aside. r²SCAN relaxed it, and HSE06 and PBEsol are single points, scaled to their own bulk volumes. The parted faces keep the boundary's repeat, or a small multiple of it, with no larger reconstruction, and may keep part of the boundary. A larger repeat or a further search may find a weaker cut. Our energies of semiconductors' boundaries have no lab check, as we found no usable measurement in Si or Ge."}, {"for": ["Ge", "Si"], "about": "DFT at 0 K in the DFT code, on the lowest form that a search with potentials found, but for any that was set aside. r²SCAN relaxed it, and HSE06 and PBEsol are single points, scaled to their own bulk volumes. The parted faces keep the boundary's repeat, with no larger reconstruction, and may keep part of the boundary. A larger repeat or a further search may find a weaker cut. Our energies of semiconductors' boundaries have no lab check, as we found no usable measurement in Si or Ge."}], "members": [{"member": "C", "r²SCAN": 0.06}, {"member": "Ge", "r²SCAN": 0.07}, {"member": "Si", "note": "On average its cut runs about 2 Å to one side of the boundary's plane, so one face may keep most or all of the boundary.", "r²SCAN": 0.04}]}]}